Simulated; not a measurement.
{"formula": "Y3Rh", "space_group": "Pnma", "property": "orbital make-up of the electronic states", "method": {"name": "r²SCAN, with Löwdin's projections of the states", "program": "our DFT code", "known_error": "In our tests on 61 crystals, our DFT code and VASP agreed within 0.05 eV on a centre and 1 point on a share nine times in ten, but another choice of orbitals often changes a share by 10 to 60% of itself, and typically moves a centre by 0.1 eV, or by 0.3 for an early metal's d and 0.7 for a metal's p."}, "notes": ["Our DFT code projects the states on free atoms' orbitals, made orthogonal by Löwdin's method, and our own script averages over energy, so counts and shares are approximate.", "A shell's centre is the mean energy of the middle 80% of its filled states, over all its element's atoms, and its marks are the means around their 10% and 90% points. Its count includes its share of the bonds, so a formally empty shell has one too.", "Energies are from the Fermi level, and states are counted down to −12 eV, or −17 for Y 4d. A shell may have gaps between its marks, so its centre is a mean and needn't be a level. Weight in a distant band can pull a mark far out, and the centre too.", "Densities of states are of both spins, and are converged to about 5%, except beside narrow peaks and in dips. Those at the Fermi level are averaged over about 0.1 eV, so beside a steep edge they take in its tail.", "The rest of the states lies in shells that aren't named, such as most elements' outer s, or in no orbital, as between the atoms. Most metals' empty p shells aren't projected on, so their neighbours' counts and shares take in part of that weight.", "The d shell of Y is wide enough to take in part of the neighbours' states, so its weight in the filled states and at the Fermi level can be too high."], "caution": "The crystal's structure or ground state is in some doubt; see the notes after the results.", "structure": {"cell": {"a": 7.149, "b": 9.6, "c": 6.356}, "sites": [["Y", "4c", 0.0391, 0.25, 0.1406], ["Y", "8d", 0.1725, 0.0652, 0.675], ["Rh", "4c", 0.3808, 0.25, 0.944]], "relaxed_in": "r²SCAN", "starting_structure": "a guess, made by putting other elements into another crystal's structure, and relaxing or resizing it with learned potentials"}, "values": {"filled_shells": {"Y 4d": {"electrons_per_atom": 2.0, "centre_eV": -1.52, "lower_mark_eV": -3.1, "upper_mark_eV": -0.2}, "Rh 4d": {"electrons_per_atom": 8.4, "centre_eV": -2.68, "lower_mark_eV": -3.2, "upper_mark_eV": -2.0}}, "states_at_the_fermi_level_per_eV_per_atom": 0.91, "mean_states_per_eV_per_atom_in_ranges_from_the_fermi_level": {"−1.5 to 0 eV": 0.73, "−0.3 to 0 eV": 1.05, "0 to 0.3 eV": 0.89, "0 to 1.5 eV": 1.15}, "shares_at_the_fermi_level_percent": {"Y 4d": 78, "Rh 4d": 7, "the rest": 15}, "states_at_the_fermi_level_per_eV_per_atom_of_its_element": {"Y 4d": 0.95, "Rh 4d": 0.24}}, "ground_state": {"method": "r²SCAN", "program": "our DFT code", "energy_above_hull_meV_per_atom": 0, "magnetic_order": "ferromagnetic"}, "notes_on_the_results": {"notes": ["Within 1.5 eV of the Fermi level the density of states, per eV and atom and averaged over about 0.1 eV, is highest (1.48) at +1.45 eV. Within 1.5 eV of the Fermi level it is lowest (0.44) at −1.05 eV.", "The remaining notes are on the crystal's structure and ground state.", "The crystal's relaxation began in space group P2_12_12_1 with 16 atoms in the primitive cell, and ended within 0.03 Å of the higher symmetry of space group Pnma.", "DFT often gives a metal weak moments that the real one lacks, so this one's may not be real."]}, "run_times": {"this_property": ["Our DFT code, r²SCAN single point with density of states (16 atoms, 120 k-points, 693-point k-mesh for the density of states, spin-polarised): 93 s on 16 vCPUs (AMD EPYC)."]}}